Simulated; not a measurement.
{"property": "local vibrational modes of a defect", "host": "In₀.₅Ga₀.₅As, with In and Ga in alternate (001) planes (the real alloy is mostly random)", "formula": "InGaAs2", "defect": "a vacancy of In paired with an interstitial H", "symbol": "v_In–H_i", "charge": "-1", "space_group_of_the_host": "P-4m2", "series": ["Local modes of an interstitial H paired with another defect, in In₀.₅Ga₀.₅As, with In and Ga in alternate (001) planes (the real alloy is mostly random)", "Local modes of v_In–H_i in In₀.₅Ga₀.₅As, with In and Ga in alternate (001) planes (the real alloy is mostly random), by charge", "Local modes of v_In–H_i(-1) across hosts"], "method": "Every value is calculated by DFT, and not measured, in the plane-wave PAW program VASP 6.6.1, and is in the meta-GGA r²SCAN unless it's under another method's name. The cell has 64 sites, on the lattice of r²SCAN in our DFT code, with a shifted 2×2×2 k-mesh, a cutoff of 500 eV and the PAW files As_GW, Ga_d_GW, H_GW and In_d. Its charge has a uniform background, and its forces no correction for that. Each run began with a rough one in PBEsol, from neutral atoms, whose mismatch in charge can set off a BRMIX warning there. The form and spin that it starts from were the lowest at this charge in HSE06, in a search of many sites, shapes and spins in our DFT code, on an earlier build, in which this charge is stable for some Fermi levels. That leaves out states whose carrier spreads into the host's bands. Such a search misses a lower form in about 4% of cases. r²SCAN relaxed that start, and moved the light atom (H#1) by ±0.02 Å along three axes. The other force constants began as the perfect supercell's in r²SCAN, with guessed springs for new bonds. Those that a local mode needs were then calculated, by further moves along it, until at least 95% of it lay along calculated moves. That analysis is by our own code. To compare methods, r²SCAN, the screened hybrid HSE06 and the GGAs PBEsol and RPBE were each set to relax the defect in a cell of 64 sites with one k-point, and to move it there along the highest of those modes, up to three (only the highest of a degenerate set), allowing for a small change in their shape. All keep that one lattice. Each method's own would change its values. A stretch's anharmonic levels solve Schrödinger's equation on r²SCAN's curve along that mode alone. That leaves out its coupling to bends, rotation and the neighbours' own motion, which matters most for H between two atoms or in a strong hydrogen bond. There is no dispersion term, spin–orbit coupling, temperature or zero-point expansion of the lattice.", "lab_check": "For modes of H, r²SCAN passed a check against 43 measured lines, mostly stretches, in Si, Ge, III–V and II–VI compounds and oxides. Taking the anharmonic fundamental where one is given, it was 3.3% off on average and 12% at worst, and its changes between defects in one host were 15% off, with the right sign in all 61 that were over 3%. Ten of those stretches have only a harmonic value, which was 5% too high on average. With the same anharmonic shifts, HSE06 was about 4% off (mostly too high), PBEsol 6% (mostly too low) and RPBE 3%. Over both H and heavier atoms, 45 isotope shifts were 4.6% off. Most of the measured lines were read in abstracts, reviews and tables, and no mode in a gap of the host's bands was among them.", "known_error": "No larger cell was tried in this host. In silicon, a cell of this size with this k-mesh mostly gave wavenumbers up to 3% lower than one of 216 sites, and another structure for H beside Pt or Ag. Harder PAW files at 950 eV changed 115 defects' modes by 0.5% on average and 7% at most. Moving every atom changed three defects' by at most 0.2%. A mode near a band's edge can count as local in one cell and not in another, and one can be missed if it's weakly localised, above all in a gap, or if it lies mostly on a displaced neighbour. Under 1,000 cm⁻¹ HSE06's values, which come from its forces, are now and then rough. ", "definitions": "A local mode here lies outside the perfect crystal's phonon bands (over 1% above their top, or in a gap and 2.5% clear of them), and has at least 30% of its kinetic energy on the light atoms and their neighbours. The defect's other atoms may have modes of their own, which are given apart, and only where they were calculated and lie over 2% above the bands. The point group is that of the atoms within about 3 Å of the defect, to 0.05 Å. Modes that it makes degenerate are given as one, at their mean, since the cell's shape and its k-points can split them, and can lower the point group too. Wavenumbers are harmonic unless they're called anharmonic, and are for each element's commonest isotope. Whether a mode shows in infrared absorption or Raman scattering isn't calculated. A light atom's force constants and own wavenumbers are with every other atom held, along its three principal axes, and aren't lines of a spectrum. Its quartiles are those of the wavenumbers among which its kinetic energy along that axis is shared once all atoms move. Inside the host's bands these are rough, since they rest mostly on the perfect crystal's force constants, and are no sharp lines. A small v is a vacancy.", "notes": ["The perfect host's force constants were partly calculated with the PAW file In_d_GW in place of In_d.", "In r²SCAN an empty level lies only 0.08 eV above a filled one of the same spin, which can soften its modes too much."], "structure_in_r²SCAN": {"shape": "One H lies between the sites, with 1 As at 1.51 Å. A 4-fold site of In is empty, 1.24 Å from the H.", "point_group": "Cs", "atoms_Å": {"H#1": "0.000 0.000 0.000", "As#2": "0.000 -1.291 0.788"}, "largest_force_left_eV/Å": 0.005}, "electrons_in_r²SCAN": {"net_spin_μB": 1, "least_gap_within_one_spin_at_the_k_point_eV": 0.08, "energies_of_other_net_spins_above_it_unrelaxed_with_64_sites_and_one_k_point_eV": {"3 μB": 1.45}}, "top_of_the_host's_phonon_bands_in_r²SCAN": "267 cm⁻¹, from the force constants of a perfect cell of 216 sites. Those lack the long-range field of the longest longitudinal optical waves, which may lie higher, or in a gap. Without that field a gap among the optical bands can also close, and a mode in it then isn't listed.", "local_modes": [{"r²SCAN_wavenumber_cm⁻¹": 2168, "degeneracy": 1, "lies": "711% above the host's phonon bands", "motion": "It mainly stretches As#2–H#1.", "shares_of_its_kinetic_energy": {"H#1": 0.99}, "moves_for_a_longest_of_1": {"H#1": "0.00 0.84 -0.54"}, "changes_of_bonds_with_those_moves": {"H#1–As#2": 1.01}, "direction_of_H#1's_move": "58° from the c axis", "isotopes_in_r²SCAN": [{"change": "D in place of H at H#1", "wavenumber_cm⁻¹": 1543, "shift_cm⁻¹": -624.6, "ratio_of_H's_to_D's": 1.405}], "anharmonic_in_r²SCAN": {"fundamental_cm⁻¹": 2057, "change_from_the_harmonic_%": -5.1, "first_overtone_cm⁻¹": 3999, "fundamental_with_D_cm⁻¹": 1488, "ratio_of_H's_to_D's": 1.383, "change_in_As#2–H#1_in_Å_and_energy_in_eV": ["-0.318 1.545", "-0.159 0.289", "0.000 0.000", "0.159 0.166", "0.318 0.506", "0.477 0.874", "0.637 1.191"]}, "by_method_with_64_sites_and_one_k_point_cm⁻¹": {"r²SCAN": 2109, "HSE06": 2127, "PBEsol": 1914, "RPBE": 2000}, "methods'_range_as_%_of_their_mean": 10.4}, {"r²SCAN_wavenumber_cm⁻¹": 582, "degeneracy": 1, "lies": "118% above the host's phonon bands", "motion": "H#1 moves across its bond to As#2: a bend, or wag.", "shares_of_its_kinetic_energy": {"H#1": 0.97}, "moves_for_a_longest_of_1": {"H#1": "1.00 -0.01 -0.01"}, "direction_of_H#1's_move": "89° from the c axis", "isotopes_in_r²SCAN": [{"change": "D in place of H at H#1", "wavenumber_cm⁻¹": 418, "shift_cm⁻¹": -164.2, "ratio_of_H's_to_D's": 1.393}], "by_method_with_64_sites_and_one_k_point_cm⁻¹": {"r²SCAN": 606, "HSE06": 613, "PBEsol": 599, "RPBE": 574}, "methods'_range_as_%_of_their_mean": 6.4}, {"r²SCAN_wavenumber_cm⁻¹": 507, "degeneracy": 1, "lies": "90% above the host's phonon bands", "motion": "H#1 moves across its bond to As#2: a bend, or wag.", "shares_of_its_kinetic_energy": {"H#1": 0.97, "As#2": 0.02}, "moves_for_a_longest_of_1": {"H#1": "0.01 0.53 0.85"}, "direction_of_H#1's_move": "32° from the c axis", "isotopes_in_r²SCAN": [{"change": "D in place of H at H#1", "wavenumber_cm⁻¹": 366, "shift_cm⁻¹": -141.1, "ratio_of_H's_to_D's": 1.386}], "by_method_with_64_sites_and_one_k_point_cm⁻¹": {"r²SCAN": 502, "HSE06": 519, "PBEsol": 501, "RPBE": 502}, "methods'_range_as_%_of_their_mean": 3.6}], "light_atoms_in_r²SCAN": [{"atom": "H#1", "neighbours_Å": {"As#2": 1.513}, "principal_axes": [{"axis": "0.00 -0.84 0.54", "force_constant_eV/Å²": 17.2, "own_wavenumber_cm⁻¹": 2154, "quartiles_cm⁻¹": [2170, 2170, 2170]}, {"axis": "1.00 -0.01 -0.01", "force_constant_eV/Å²": 1.23, "own_wavenumber_cm⁻¹": 575, "quartiles_cm⁻¹": [580, 580, 580]}, {"axis": "0.02 0.54 0.84", "force_constant_eV/Å²": 0.92, "own_wavenumber_cm⁻¹": 500, "quartiles_cm⁻¹": [510, 510, 510]}], "harmonic_zero_point_energy_saved_by_D_meV": 58}], "bonds_by_method_with_64_sites_and_one_k_point_Å": {"H#1–As#2": {"r²SCAN": 1.518, "HSE06": 1.518, "PBEsol": 1.552, "RPBE": 1.538}}, "host_crystal": {"primitive_cell_Å": ["4.1530 0.0000 0.0000", "0.0000 4.1530 0.0000", "0.0000 0.0000 5.9224"], "supercell_matrices": {"64 sites": [[2, -2, 0], [2, 2, 0], [0, 0, 2]]}}, "run_times": ["r²SCAN relaxation, force constants and local modes, in VASP, in the small cell, on a 2×2×2 k-mesh (64 atoms): 10,466 s on 32 vCPUs (Intel Xeon).", "r²SCAN relaxation and displacements, in VASP, in the small cell (64 atoms): 1,795 s on 32 vCPUs (AMD EPYC).", "HSE06 relaxation and displacements, in VASP, in the small cell (64 atoms): 4,471 s on 32 vCPUs (AMD EPYC).", "PBEsol relaxation and displacements, in VASP, in the small cell (64 atoms): 497 s on 32 vCPUs (Intel Xeon).", "RPBE relaxation and displacements, in VASP, in the small cell (64 atoms): 506 s on 32 vCPUs (Intel Xeon).", "r²SCAN single point at another spin, in VASP, in the small cell (64 atoms): 185 s on 32 vCPUs (AMD EPYC)."]}